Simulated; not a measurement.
{"formula": "Mn2GaV2Se8", "space_group": "Imm2", "property": "band gap", "method": {"name": "HSE06, without phonons or spin–orbit coupling", "program": "dft", "known_error": "In our tests HSE06 and r²SCAN disagreed on which magnets are half-metals, as on Co₂MnSi and Co₂FeSi, and we have no test of one spin's gap against measurement."}, "notes": ["HSE06 exaggerates a metal's splitting of the spins, and can make a half-metal of one that really has no such gap, or no moments.", "The calculation keeps the crystal's symmetry, so it could miss a gap that needs orbitals or charges to order, or atoms to pair.", "The remaining notes are on the crystal's structure and ground state.", "Without a U, r²SCAN can turn an insulating sulfide or selenide with moments into a metal, as r²SCAN did GaV₄S₈ in our tests, though most such metals had no gap in HSE06 either.", "r²SCAN can give a metal moments that are too large, or that the real one lacks, and can choose the wrong order."], "caution": "Some of these results are doubtful; see the notes after them.", "values": {"band_gap_eV": 0.0, "gap_of_one_spin_eV": 1.03}, "structure": {"cell": {"a": 7.288, "b": 7.392, "c": 10.63}, "sites": [["Mn", "4d", 0, 0.2401, 0], ["Ga", "2a", 0, 0, 0.3736], ["V", "4c", 0.2156, 0, 0.7624], ["Se", "4c", 0.237, 0, -0.0026], ["Se", "4c", 0.2623, 0, 0.5157], ["Se", "4d", 0, 0.2516, 0.7606], ["Se", "4d", 0, 0.2752, 0.2494]], "relaxed_in": "r²SCAN", "starting_structure": "a guess, made by putting other elements into another crystal's structure, and relaxing or resizing it with learned potentials"}, "ground_state": {"method": "r²SCAN", "program": "dft", "energy_above_hull_meV_per_atom": 6, "band_gap_eV": 0.0, "magnetic_order": "ferromagnetic"}, "notes_on_the_results": {"notes": ["The valence and conduction bands overlap, by at least 0.63 eV.", "It is a half-metal in HSE06: the minority spin has a gap of 1.03 eV, with the Fermi level about 0.6 eV above the gap's lower edge.", "HSE06's state is the lower of two that were found with the d or f orbitals filled differently, by 4 meV per atom.", "In r²SCAN it isn't a half-metal."]}, "run_times": {"this_property": ["HSE06 single point with band energies (13 atoms, 4×4×4 k-mesh, bands at 8 k-points, spin-polarised): 2.7 min on 16 vCPUs (AMD EPYC).", "HSE06 single point with band energies (13 atoms, 4×4×4 k-mesh, bands at 8 k-points, spin-polarised): 2.6 min on 32 vCPUs (AMD EPYC).", "PBEsol+U single point, 3 runs (13 atoms, 2×2×2 k-mesh, spin-polarised): 15 s to 2.1 min each on 4 vCPUs (AMD EPYC), summing to 2.8 min.", "PBEsol+U search for the lowest filling of the orbitals (13 atoms, 2×2×2 k-mesh, spin-polarised, light settings): 4.7 min on 4 vCPUs (AMD EPYC).", "PBEsol+U single point, 2 runs (13 atoms, 2×2×2 k-mesh, spin-polarised): 7 to 11 s each on 4 vCPUs (AMD EPYC).", "Together these used 2.6 vCPU-hours."]}}